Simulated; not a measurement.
{"formula": "Gd4Zr3O12", "space_group": "P-1", "property": "Bader charges", "method": {"name": "r²SCAN, with Bader's analysis of the density", "program": "our DFT code", "known_error": "In our tests on over 100 crystals, our DFT code's and VASP's mean charges of an element differed by 0.01 e in the median, and by about 0.3 e at most, in perchlorates, where our DFT code's match a calculation with all the electrons."}, "notes": ["A Bader charge is not an oxidation state: in a salt it's usually smaller, and in an alloy it also counts how the atoms share the space.", "Our own script averages the atoms' charges, and gives any maximum of the density on a bond between two like atoms of a non-metal or metalloid to those atoms.", "The remaining notes are on the crystal's structure and ground state.", "The gap in r²SCAN is typically 20 to 30% too narrow, by our tests.", "r²SCAN can choose the wrong magnetic order, or give one to a crystal that really has none."], "caution": "The crystal's structure or ground state is in some doubt; see the notes after the results.", "structure": {"cell": {"a": 6.422, "b": 6.518, "c": 12.87, "alpha": 99.2, "beta": 99.13, "gamma": 99.34}, "sites": [["Gd", "2i", 0.1152, 0.1327, 0.4005], ["Gd", "2i", 0.1917, 0.3887, 0.6819], ["Gd", "2i", 0.206, 0.3897, 0.1811], ["Gd", "2i", 0.3567, 0.6973, 0.9489], ["Zr", "2i", 0.1075, 0.1424, 0.9049], ["Zr", "2i", 0.3524, 0.6711, 0.448], ["Zr", "2i", 0.4901, 0.9928, 0.7464], ["O", "2i", 0.0612, 0.8344, 0.9618], ["O", "2i", 0.0684, 0.4113, 0.8431], ["O", "2i", 0.0926, 0.8176, 0.462], ["O", "2i", 0.0965, 0.4367, 0.3434], ["O", "2i", 0.1804, 0.0554, 0.7185], ["O", "2i", 0.187, 0.0316, 0.2046], ["O", "2i", 0.313, 0.3994, 0.0261], ["O", "2i", 0.3297, 0.4224, 0.5325], ["O", "2i", 0.4194, 0.0733, 0.9043], ["O", "2i", 0.4289, 0.7017, 0.2962], ["O", "2i", 0.4284, 0.685, 0.7788], ["O", "2i", 0.479, 0.1168, 0.41]], "relaxed_in": "r²SCAN", "starting_structure": "a guess, made by putting other elements into another crystal's structure, and relaxing or resizing it with learned potentials"}, "values": {"mean_charges_e": {"Gd": 2.15, "Zr": 2.66, "O": -1.38}, "mean_basin_volumes_Å3": {"Gd": 14.3, "Zr": 10.5, "O": 14.1}}, "ground_state": {"method": "r²SCAN", "program": "our DFT code", "energy_above_hull_meV_per_atom": 11, "magnetic_order": "antiferromagnetic", "kind_of_order_is_decided_in_this_method": false}, "notes_on_the_results": {"notes": ["The remaining notes are on the crystal's structure and ground state.", "The crystal lies 11 meV per atom above another structure of this formula, one built by analogy with a form of Y₄Zr₃O₁₂, in space group P-1 too but with its atoms arranged differently.", "The magnetic order is undecided, since the lowest states are too close to rank with confidence."]}, "run_times": {"this_property": ["Our DFT code, r²SCAN single point with Bader charges (38 atoms, 100 k-points, spin-polarised): 4.8 min on 16 vCPUs (AMD EPYC)."]}}